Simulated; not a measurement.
{"formula": "Sc3Mg3PdGe2", "space_group": "P-62m", "property": "plasma frequency and Fermi velocity", "method": {"name": "r²SCAN", "program": "The DFT code and BoltzTraP2 26.3.1", "known_error": "In our tests on 28 metals, its plasma frequencies missed the measured ones by 13% in the median and were mostly too high, most of all in the magnets Fe and FeSn, at 1.7 and 2.6 times the measured."}, "notes": ["BoltzTraP2 interpolated the bands from 126 irreducible k-points. The sums over the Fermi surface are at 300 K, without spin–orbit coupling. The plasma frequency is Drude's, unscreened. All electrons are taken to have one mean free path λ, which isn't calculated. Correlations that make electrons heavier are left out."], "structure": {"cell": {"a": 7.03, "c": 4.04}, "sites": [["Sc", "3f", 0.4184, 0, 0], ["Mg", "3g", 0.7541, 0, 0.5], ["Pd", "1a", 0, 0, 0], ["Ge", "2d", "1/3", "2/3", 0.5]], "relaxed_in": "r²SCAN", "starting_structure": "a guess, made by putting other elements into another crystal's structure, and relaxing or resizing it with learned potentials"}, "values": {"plasma_frequency_eV": 2.43, "rms_fermi_velocity_1e5_m_per_s": 4.21, "resistivity_times_mean_free_path_1e-16_ohm_m2": 39.6, "lowest_plasma_frequency_eV": 1.6, "highest_plasma_frequency_eV": 3.56, "resistivity_times_mean_free_path_along_best_axis_1e-16_ohm_m2": 21.1, "resistivity_times_mean_free_path_along_worst_axis_1e-16_ohm_m2": 70.6}, "ground_state": {"method": "r²SCAN", "program": "dft", "energy_above_hull_meV_per_atom": 0, "magnetic_order": "none"}, "notes_on_the_results": {"notes": ["The plasma frequency is 1.60 eV in the ab plane and 3.56 along c, with a root mean square of 2.43. On their own k-mesh, these sums have 0.25 states per eV and atom at the Fermi level.", "The resistivity times λ is 70.6 × 10⁻¹⁶ Ω m² in the ab plane and 21.1 along c, with a harmonic mean of 39.6."]}, "run_times": {"this_property": ["r²SCAN single point with band energies (9 atoms, 360 k-points, bands at 56 k-points): 21 s on 4 vCPUs (AMD EPYC).", "r²SCAN single point with band energies, 2 runs (9 atoms, 360 k-points): 13 s (bands at 126 k-points) and 15 s (bands at 320 k-points) on 16 vCPUs (AMD EPYC).", "BoltzTraP2, band interpolation and Boltzmann transport, 2 runs (9 atoms): 3 s (5 bands, 56 irreducible k-points) and 4 s (6 bands, 126 irreducible k-points) on 4 vCPUs (AMD EPYC).", "Together these used 9.3 vCPU-minutes."]}}